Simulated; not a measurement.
{"formula": "La2MgCu3", "space_group": "P-3m1", "property": "Bader charges", "method": {"name": "r²SCAN, with Bader's analysis of the density", "program": "our DFT code", "known_error": "In our tests on over 100 crystals, our DFT code's and VASP's mean charges of an element differed by 0.01 e in the median, and by about 0.3 e at most, in perchlorates, where our DFT code's match a calculation with all the electrons."}, "notes": ["Sites are numbered by element in the order of the structure's list, and are given only where an element's atoms differ by 0.05 e or more.", "A Bader charge is not an oxidation state: in a salt it's usually smaller, and in an alloy it also counts how the atoms share the space.", "Our own script averages the atoms' charges, and gives any maximum of the density on a bond between two like atoms of a non-metal or metalloid to those atoms.", "Electrons between the atoms, as in an electride, count as an atom's unless the density has a maximum there."], "caution": "The crystal's structure or ground state is in some doubt; see the notes after the results.", "structure": {"cell": {"a": 4.958, "c": 12.211}, "sites": [["La", "1a", 0, 0, 0], ["La", "1b", 0, 0, 0.5], ["La", "2d", "1/3", "2/3", 0.1835], ["Mg", "2d", "1/3", "2/3", 0.6577], ["Cu", "2c", 0, 0, 0.2501], ["Cu", "2d", "1/3", "2/3", 0.4314], ["Cu", "2d", "1/3", "2/3", 0.8827]], "relaxed_in": "r²SCAN", "starting_structure": "a guess, made by putting other elements into a known structure and scaling its cell"}, "values": {"mean_charges_e": {"La": 1.21, "Mg": 1.39, "Cu": -1.27}, "charges_of_unlike_sites_e": {"La1": 1.23, "La2": 1.24, "La3": 1.19, "Cu1": -1.23, "Cu2": -1.33, "Cu3": -1.26}, "mean_basin_volumes_Å3": {"La": 23.3, "Mg": 8.0, "Cu": 25.1}}, "ground_state": {"method": "r²SCAN", "program": "our DFT code", "energy_above_hull_meV_per_atom": 83, "magnetic_order": "none"}, "notes_on_the_results": {"notes": ["The remaining notes are on the crystal's structure and ground state.", "The crystal's relaxation moved far from the starting structure."]}, "run_times": {"this_property": ["Our DFT code, r²SCAN single point with Bader charges (12 atoms, 400 k-points): 45 s on 4 vCPUs (AMD EPYC)."]}}